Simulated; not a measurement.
{"formula": "FrYTe4", "space_group": "P4/nbm", "property": "orbital make-up of the electronic states", "method": {"name": "r²SCAN+rVV10, with Löwdin's projections of the states", "program": "our DFT code", "known_error": "In our tests on 61 crystals, our DFT code and VASP agreed within 0.05 eV on a centre and 1 point on a share nine times in ten, but another choice of orbitals often changes a share by 10 to 60% of itself, and typically moves a centre by 0.1 eV, or by 0.3 for an early metal's d and 0.7 for a metal's p."}, "notes": ["Our DFT code projects the states on free atoms' orbitals, made orthogonal by Löwdin's method, and our own script averages over energy, so counts and shares are approximate.", "A shell's centre is the mean energy of the middle 80% of its filled states, over all its element's atoms, and its marks are the means around their 10% and 90% points. Its count includes its share of the bonds, so a formally empty shell has one too.", "Energies are from the valence-band top, and states are counted down to −17 eV. A shell may have gaps between its marks, so its centre is a mean and needn't be a level. Weight in a distant band can pull a mark far out, and the centre too.", "The shares of the highest filled and the lowest empty state are means over any states that are degenerate with them. Those within 0.3 eV can differ, since a flatter band nearby can outweigh that state.", "The rest of the states lies in shells that aren't named, such as most elements' outer s, or in no orbital, as between the atoms. Most metals' empty p shells aren't projected on, so their neighbours' counts and shares take in part of that weight.", "The d shell of Y is wide enough to take in part of the neighbours' states, so its weight in the filled states can be too high.", "These states are calculated without spin–orbit coupling, which would split Te 5p.", "The remaining notes are on the crystal's structure and ground state.", "Nearly all the compounds of Fr from which the hull is built are copies of like elements' compounds, so a missing competing phase is likelier than usual."], "caution": "The crystal's structure or ground state is in some doubt; see the notes after the results.", "values": {"filled_shells": {"Y 4d": {"electrons_per_atom": 1.9, "centre_eV": null, "lower_mark_eV": null, "upper_mark_eV": -1.3}, "Te 5s": {"electrons_per_atom": 1.8, "centre_eV": -11.5, "lower_mark_eV": -12.9, "upper_mark_eV": -9.0}, "Te 5p": {"electrons_per_atom": 4.4, "centre_eV": -3.0, "lower_mark_eV": -5.4, "upper_mark_eV": -1.4}}, "shares_within_0.3_eV_of_the_valence_band_top_percent": {"Te 5p": 84, "Y 4d": 15, "the rest": 1}, "shares_within_0.3_eV_of_the_conduction_band_bottom_percent": {"Te 5p": 63, "Y 4d": 22, "Te 5s": 7, "the rest": 8}, "shares_of_the_highest_filled_state_percent": {"Te 5p": 84, "Y 4d": 15, "the rest": 1}, "shares_of_the_lowest_empty_state_percent": {"Te 5p": 60, "Y 4d": 23, "Te 5s": 10, "the rest": 7}}, "structure": {"origin_choice": 2, "cell": {"a": 6.865, "c": 9.573}, "sites": [["Fr", "2a", 0.25, 0.25, 0], ["Y", "2b", 0.25, 0.25, 0.5], ["Te", "8m", 0.1058, 0.8942, 0.3103]], "relaxed_in": "r²SCAN+rVV10", "starting_structure": "a guess, made by putting other elements into another crystal's structure, with its cell estimated from like compounds, by learned potentials and a fit to DFT's volumes"}, "ground_state": {"method": "r²SCAN+rVV10", "program": "our DFT code", "energy_above_hull_meV_per_atom": 0, "magnetic_order": "none"}, "notes_on_the_results": {"notes": ["Part of Y 4d lies far down, among the s bands, which pull its lower mark down to −10.0 eV, and can pull its centre too, which comes out at −3.31 eV, so neither is given as a value.", "The remaining notes are on the crystal's structure and ground state.", "In r²SCAN+rVV10, a gap as narrow as this crystal's is often half the real one, or less."]}, "run_times": {"this_property": ["Our DFT code, r²SCAN+rVV10 single point with density of states (12 atoms, 75 k-points, 384-point k-mesh for the density of states): 51 s on 16 vCPUs (Intel Xeon)."]}}